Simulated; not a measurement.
{"subject": "Segregation of B to the Σ3 (111)[1-10] symmetric tilt boundary of W (bcc)", "series": ["Guests at the Σ3 (111)[1-10] symmetric tilt boundary of W (bcc), in which the guest changes", "B at the grain boundaries of W (bcc), in which the boundary changes", "B at the Σ3 (111)[1-10] symmetric tilt boundary of bcc metals, in which the host changes"], "method": "Plane-wave PAW r²SCAN, at a cutoff of 330 eV, with no spin–orbit coupling, zero-point energy or entropy. The periodic cell has 120 sites and one guest for every 0.70 nm² of the boundary, 9.0 Å from its images. Its size is fixed, and its second boundary, whose atoms are held, is 14.1 Å away. The learned potential PET-MAD proposed forms at the boundary from 39 starts. r²SCAN relaxed 4 of those forms, mostly the likeliest to be lowest. The perfect crystal, in a cell of 128 sites, was searched likewise. The starts had the guest both on sites and in holes, and an atom that it replaces goes to the perfect crystal. A guest beside a vacancy wasn't tried, and a large one may lie lower there. Relaxations ran to 0.015 eV/Å, looser than the program's default, on 6 k-points with a Gaussian smearing of 0.25 eV. Each energy is a single point on 30 k-points, at a smearing of 0.15 eV, with a search for lower electronic states, extrapolated to no smearing. In those the program solves a few k-points and interpolates to the rest, which isn't its default, and the search's trials take a coarser mesh. The other cells' meshes are about as dense. The other methods are such single points on r²SCAN's lowest structures, scaled to their own volume of W: PBEsol (330 eV, lengths × 0.9952) and RPBE (330 eV, lengths × 1.0091). Neighbours are an element's atoms up to 1.25 times as far as its nearest. A segregation energy is a form's energy less that of the guest's lowest form in the perfect crystal, so a negative one means that the boundary binds it. Whether the guest would dissolve or precipitate isn't tested.", "known_errors": "In our tests on 14 cases in metals, twice the area moved the lowest segregation energy by 0.04 eV on average (6% of the mean size, and at most 0.20 eV), and the change in the work of separation by 0.05 eV on average (5% of the mean size, and at most 0.39 eV). Harder searches on other potentials found a form over 0.05 eV lower, in the bulk or at the boundary, in none of 40 random cases, and on the faces in 1 of 40.", "lab_check": "This sort missed its lab check, of segregation energies in metals. Differences between guests' enthalpies in one metal were off by 0.43 eV, or 139% of their measured size. The median of three of our higher-energy boundaries stood for a polycrystal. Ours is the lowest site's energy at 0 K, while a measurement is made hot, and averages over many sites.", "clean_boundary": {"method": "r²SCAN", "crystal": "bcc", "sigma": 3, "disorientation_deg": 60.0, "energy_J_m2": 2.584, "excess_volume_A": 0.36, "work_of_separation_J_m2": 5.09, "roomiest_hole_radius_A": 2.16, "roomiest_hole_radius_in_the_bulk_A": 1.77, "repeat_in_coincidence_cells": 1, "found_by": "A search of 3,312 trials on interatomic potentials, ranked by the learned PET-MAD, varied the grains' slide, the boundary's number of atoms and its repeat, at the crystal's composition. r²SCAN relaxed the lowest candidates, and this is the lowest of those that ended soundly, or the simplest that ties with it. Another form lies within 3% of its energy."}, "in_the_perfect_crystal": [{"form": "interstitial", "r²SCAN": {"nearest_site_of_the_clean_cell_A": 1.58, "guest_to_neighbours_A": {"W": [1.97, 1.97, 2.21, 2.21, 2.21, 2.21]}, "guest_Voronoi_volume_A3": 9.6, "largest_move_of_the_host_A": 0.38, "guest_Bader_charge_e": -1.28}}, {"form": "in place of W", "r²SCAN": {"site_without_the_guest": {"neighbours": "14 W at a mean 2.92 Å", "Voronoi_volume_A3": 15.9}, "guest_off_that_site_A": 0.76, "guest_to_neighbours_A": {"W": [2.35, 2.35, 2.36, 2.36, 2.44]}, "guest_Voronoi_volume_A3": 14.9, "largest_move_of_the_host_A": 0.03, "guest_Bader_charge_e": -0.77, "above_the_lowest_eV": 0.6}}], "at_the_boundary": [{"form": "interstitial, on the plane", "such_places_per_nm2": 17.25, "r²SCAN": {"nearest_site_of_the_clean_cell_A": 2.11, "guest_to_neighbours_A": {"W": [2.18, 2.18, 2.28, 2.28, 2.32, 2.32]}, "guest_Voronoi_volume_A3": 11.9, "largest_move_of_the_host_A": 0.08, "guest_Bader_charge_e": -1.02, "segregation_energy_eV": -3.57}}, {"form": "interstitial, 2.7 Å from the plane", "such_places_per_nm2": 34.49, "r²SCAN": {"nearest_site_of_the_clean_cell_A": 1.04, "guest_to_neighbours_A": {"W": [2.17, 2.22, 2.24, 2.24, 2.27, 2.32]}, "guest_Voronoi_volume_A3": 11.8, "largest_move_of_the_host_A": 1.32, "guest_Bader_charge_e": -1.07, "segregation_energy_eV": -2.99}}, {"form": "in place of W, 1.4 Å from the plane (the tightest site)", "such_places_per_nm2": 11.5, "r²SCAN": {"site_without_the_guest": {"neighbours": "11 W at a mean 2.82 Å", "Voronoi_volume_A3": 16.0}, "guest_off_that_site_A": 0.61, "guest_to_neighbours_A": {"W": [2.33, 2.35, 2.36, 2.36, 2.45, 2.46, 2.74]}, "guest_Voronoi_volume_A3": 13.1, "largest_move_of_the_host_A": 0.66, "guest_Bader_charge_e": -1.02, "segregation_energy_eV": -2.09}}], "lowest_form": {"segregation_energy_eV": {"r²SCAN": -3.57, "PBEsol": -3.51, "RPBE": -3.23}, "agreement": "The methods agree on the sign. In r²SCAN, PBEsol and RPBE the boundary binds the guest. They span 0.34 eV, or 10% of the largest."}, "cohesion": {"method": "The cell is parted at the weakest cut that was found for the clean boundary (others may be as weak) by 13 Å of vacuum, with a dipole correction, and relaxed. The change in the work of separation is the guest's energy on the faces less that in its lowest form at the boundary (Rice and Wang's measure), so a positive one strengthens it and a negative one embrittles it. This is ideal brittle parting, with no plasticity, and it matters only as far as the guest gathers there. r²SCAN relaxed 4 of the potential's forms on the faces.", "lab_check": "This sort passed its lab check, of the sign of a guest's effect on cohesion in metals. Most of those measurements are loose, and the size of the change is unchecked.", "with_the_guest_in_its_lowest_form_on_or_just_under_either_face": {"form": "added, 0.5 Å beyond the outermost plane of a face", "r²SCAN": {"guest_to_neighbours_A": {"W": [2.18, 2.3, 2.3, 2.32]}, "largest_move_of_the_host_A": 0.18, "guest_Bader_charge_e": -0.84, "change_in_work_function_eV": 0.08, "segregation_energy_eV": -2.42}, "change_in_work_of_separation_eV_per_guest": {"r²SCAN": 1.15, "PBEsol": 1.24, "RPBE": 1.13}, "at_this_coverage": {"r²SCAN": {"J_m2": 0.26, "percent_of_the_clean_work": 5.2}}, "agreement": "The methods agree on the sign. In r²SCAN, PBEsol and RPBE it raises the work of separation of the boundary. They span 0.11 eV, or 9% of the largest."}, "with_the_guest_left_where_that_cut_finds_it": "the same form"}, "structure": {"about": "The lowest form at the boundary, relaxed in r²SCAN, in Å, from the guest outwards. The boundary is normal to z.", "cell": [[8.963, 0.0, 0.0], [4.482, 7.762, 0.0], [0.0, 0.0, 28.16]], "atoms": "B 0.00 0.00 0.00; W 0.00 -0.68 -2.07; W 0.00 -0.68 2.07; W 2.21 0.56 0.00; W -2.21 0.56 0.00; W 0.00 1.94 -1.27; W 0.00 1.94 1.27; W 2.24 -2.01 1.25; W -2.24 -2.01 -1.25; W 2.25 -2.01 -1.25; W -2.25 -2.01 1.25; W 0.00 -3.28 0.00; W -2.25 0.60 -2.92; W 2.25 0.60 2.92; W 2.25 0.60 -2.92; W -2.25 0.60 2.92; W 0.00 1.90 -3.89; W 0.00 1.90 3.89; W 2.25 3.19 2.00; W -2.25 3.19 -2.00; W 2.25 3.19 -2.00; W -2.25 3.19 2.00; W 0.00 -3.29 -2.92; W 0.00 -3.29 2.92; W 0.00 -0.69 -4.79; W 0.00 -0.69 4.79; W -2.24 -1.99 -3.88; W 2.24 -1.99 3.88; W 2.24 -1.99 -3.88; W -2.24 -1.99 3.88; W -4.48 -0.70 -2.00; W -4.48 -0.70 2.01; W 4.48 1.88 1.25; W 4.48 1.88 -1.25; W -4.48 -3.27 0.00; W -2.24 0.60 -5.67; W 2.24 0.60 5.67; W -2.24 0.60 5.67; W 2.24 0.60 -5.67; W -2.24 3.19 -4.76; W 2.24 3.19 4.76; W -2.24 3.19 4.76; W 2.24 3.19 -4.76; W 4.48 1.90 3.87; W 4.48 1.90 -3.87; W -4.48 -3.28 -2.91; W -4.48 -3.28 2.91; W 0.00 -3.28 -5.67; W 0.00 -3.28 5.67; W -4.48 -0.69 -4.76; W -4.48 -0.69 4.76; W 0.00 1.90 -6.60; W 0.00 1.90 6.60; W -2.24 -1.99 -6.60; W -2.24 -1.99 6.60; W 2.24 -1.99 -6.60; W 2.24 -1.99 6.60; W 0.00 -0.69 -7.51; W 0.00 -0.69 7.51; W -4.48 -3.27 -5.67; W -4.48 -3.27 5.67; W 4.48 1.90 -6.60; W 4.48 1.90 6.60; W -2.24 3.19 -7.50; W 2.24 3.19 7.50; W -2.24 3.19 7.50; W 2.24 3.19 -7.50; W -2.24 0.60 -8.43; W -2.24 0.60 8.43; W 2.24 0.60 -8.43; W 2.24 0.60 8.43; W -4.48 -0.69 -7.50; W -4.48 -0.69 7.50; W 0.00 -3.28 -8.43; W 0.00 -3.28 8.43; W 0.00 1.90 -9.34; W 0.00 1.90 9.34; W -2.24 -1.99 -9.34; W -2.24 -1.99 9.34; W 2.24 -1.99 -9.34; W 2.24 -1.99 9.34; W -4.48 -3.28 -8.43; W -4.48 -3.28 8.43; W 0.00 -0.69 -10.23; W 0.00 -0.69 10.23; W 4.48 1.90 9.34; W 4.48 1.90 -9.34; W -2.24 3.19 -10.22; W -2.24 3.19 10.22; W 2.24 3.19 -10.22; W 2.24 3.19 10.22; W -4.48 -0.69 -10.22; W -4.48 -0.69 10.22; W -2.24 0.60 -11.18; W -2.24 0.60 11.19; W 2.24 0.60 -11.18; W 2.24 0.60 11.18; W 0.00 -3.28 -11.19; W 0.00 -3.28 11.19; W 0.00 1.90 -12.08; W 0.00 1.90 12.08; W -2.24 -1.98 -12.08; W -2.24 -1.98 12.08; W 2.24 -1.98 -12.08; W 2.24 -1.98 12.08; W -4.48 -3.28 -11.19; W -4.48 -3.28 11.19; W 0.00 -0.69 -12.84; W 0.00 -0.69 12.84; W 4.48 1.90 -12.08; W 4.48 1.90 12.08; W -2.24 3.19 -12.84; W -2.24 3.19 12.84; W 2.24 3.19 -12.84; W 2.24 3.19 12.84; W -4.48 -0.69 -12.84; W -4.48 -0.69 12.84; W -2.24 0.60 -14.08; W 2.24 0.60 -14.08; W 0.00 -3.28 -14.08; W -4.48 -3.28 -14.08"}, "run_times": ["relaxations with the learned potential PET-MAD, which propose the guest's sites, 3 runs (120 to 128 atoms): 77 to 149 s each on 16 vCPUs (AMD EPYC).", "r²SCAN relaxation, 17 runs (120 to 129 atoms): 105 to 617 s each on 8 vCPUs (AMD EPYC).", "r²SCAN single point, with a search for lower electronic states, in the DFT code, 6 runs (120 to 129 atoms): 31 to 38 s each on one H200.", "PBEsol stresses of the perfect crystal, for its lattice, in the DFT code (1 atoms): 4 s on 16 vCPUs (AMD EPYC).", "PBEsol single point, with a search for lower electronic states, in the DFT code, 2 runs (128 to 129 atoms): 14 to 17 s each on one H200.", "RPBE stresses of the perfect crystal, for its lattice, in the DFT code (1 atoms): 5 s on 16 vCPUs (AMD EPYC).", "RPBE single point, with a search for lower electronic states, in the DFT code, 3 runs (120 to 129 atoms): 12 to 26 s each on one H200.", "r²SCAN single point, with a search for lower electronic states, in the DFT code, 2 runs (120 atoms): 36 to 54 s each on one H100.", "PBEsol single point, with a search for lower electronic states, in the DFT code, 2 runs (120 to 121 atoms): 22 to 28 s each on one H100.", "RPBE single point, with a search for lower electronic states, in the DFT code (121 atoms): 22 s on one H100.", "r²SCAN single point, with a search for lower electronic states, in the DFT code, 2 runs (121 atoms): 589 to 1,007 s each on 16 vCPUs (AMD EPYC).", "PBEsol single point, with a search for lower electronic states, in the DFT code, 2 runs (120 to 121 atoms): 364 to 417 s each on 16 vCPUs (AMD EPYC).", "RPBE single point, with a search for lower electronic states, in the DFT code, 2 runs (120 to 121 atoms): 343 to 568 s each on 16 vCPUs (AMD EPYC)."]}